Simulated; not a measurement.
{"what": "One Ar atom of 50 eV hits fluorinated monoclinic HfO₂(-111), with 18.3 F per nm², along the normal, as an ion from a plasma would", "aimed_at": "point 2 of an evenly scattered sequence", "series": "Other records change one of the energy, the projectile, the angle, the aim and the surface.", "method": "Born–Oppenheimer dynamics on r²SCAN forces from plane-wave PAW DFT in VASP, at a cutoff of 400 eV, with the PAW files F_GW_new, Hf_sv_GW, O_GW_new and Ar_GW, the Γ point, Gaussian smearing of 0.08 eV and no dipole correction. Our script moved the atoms by velocity Verlet, with a varying time step. The slab was relaxed in r²SCAN, to forces of 0.04 eV/Å, and starts at rest, with no thermal or zero-point motion. The Ar arrives as a neutral atom with 50 eV far from the surface, and stands for an ion that has been neutralised on its way in. The atoms at the slab's back are on weak springs, with friction and a mass of at least 16 daltons, so that they take up the shock as a deep solid would. Atoms over 4.6 Å to the side of the first contact have a weaker friction, which takes up what would have spread sideways, unless the projectile has touched them or they're off their sites. Spin-polarised states are tried as atoms come loose. They're also tried every 70 steps while a bond is broken. If a trial's state is lower, and the atom or group that gains the moment is loose, that gets the difference back as motion, having been pulled back by too high a state. Otherwise the difference is lost. Whatever comes clear of the slab is taken out of the cell, and its energy is corrected for the rest of its way by calculating it and the slab apart. The run ends 60 fs after the last atom had 1 eV or was on its way out, or at a limit of time or steps. It goes on for up to 510 fs after the hardest collision while a halogen, or a projectile heavier than He, is driven in and most of the energy is potential, since it may then rebound. If a bond has changed, an atom other than H is over 2 Å from its place, or the slab has gained or lost an atom, it's then relaxed with its back held, which is a sudden quench.", "surface": "The slab was cut from the bulk crystal, with 3 trilayers, of which the lowest is held. Some of the top layer's O were each exchanged for two F, at places that were sought with the learned potential PET-MAD and ranked in r²SCAN+rVV10. That layer is an oxyfluoride, with about a quarter of the F below the surface. Its back has the same ending, which is held too. The cell is Hf₃₆O₄₈F₄₈, over 131 Å², and 10.8 Å thick. Here only 45 atoms count as its back, and the rest are free.", "known_errors": "This is one trajectory, and no yield or mean. The first collision changes smoothly with the aim and the energy, but what leaves and what damage stays can change wholly with a shift of a few tenths of an Å, as a real surface's vibrations would bring. The surface is undamaged, where one under a plasma is soon disordered. The electrons stay in their ground state, so an ion's neutralisation energy and any heating of the electrons are left out. Along the part of its path that lies no more than 1 Å outside the slab, Lindhard and Scharff's formula puts the projectile's loss to them at 3.1 eV (6% of its energy), which is only a rough guide for so slow an atom, and ignores the slab's gap, which should lessen it. The usual cells' sizes and frictions were tested with the learned potential NEP89 and a ZBL repulsion, on 780 impacts of Ar at 25 to 75 eV on 13 surfaces, against cells of about 800 to 1,500 atoms, which for the amorphous ones were wider but no deeper. The projectile's fate was the same in 97%, and the energy that it kept differed by a mean 0.4% of the impact's. Where either cell lost an atom off its top, both lost as many in about 70%. The counts of broken bonds differed by 28% of their mean. This sort of impact hasn't been checked against measurements.", "depths": "Depths count down from the host's top, which is the highest atom of its own elements in the slab at rest, outside any loose molecule, and are negative above that. Bonds are judged by distance.", "first_atoms_near_the_line_of_flight_in_r²SCAN": [{"atom": "F", "depth_Å": -1.78, "off_the_line_by_Å": 1.88, "bonded_to": "1 Hf", "its_shortest_bond_Å": 1.88, "Bader_charge_e": -0.63}, {"atom": "F", "depth_Å": -1.19, "off_the_line_by_Å": 1.18, "bonded_to": "1 Hf", "its_shortest_bond_Å": 1.89, "Bader_charge_e": -0.65}, {"atom": "F", "depth_Å": -0.96, "off_the_line_by_Å": 1.95, "bonded_to": "2 Hf", "its_shortest_bond_Å": 2.0, "Bader_charge_e": -0.71}, {"atom": "F", "depth_Å": 0.72, "off_the_line_by_Å": 0.77, "bonded_to": "3 Hf", "its_shortest_bond_Å": 2.18, "Bader_charge_e": -0.79}], "outcome_in_r²SCAN": "The Ar is reflected, and keeps 2.43 eV (4.9% of its energy). Knocked off the top: F. Once relaxed, atoms of the slab that have moved by over 1 Å: 5 F (the deepest began 1.1 Å beneath the host's top), of which 5 took a like atom's place. The furthest move is 2.63 Å. Bonds between its remaining atoms that are broken: 6 Hf–F. New ones: 3 Hf–F (2.16 to 2.19 Å).", "the_trajectory_in_r²SCAN": {"fs": 478, "steps": 197, "the_projectile's_greatest_depth_Å": 1.09, "its_closest_approaches_Å": {"F": 1.55, "Hf": 2.06, "O": 2.29}, "falls_to_a_lower_electronic_state": ["0.01 eV at 64 fs, of which 0.01 went back into motion"], "what_came_clear": [{"what": "F", "through": "the top", "clear_after_fs": 77, "from_depths_Å": [-1.2], "kinetic_energy_far_away_eV": 2.27, "degrees_from_the_normal": 4, "cost_of_the_rest_of_its_way_when_taken_out_eV": 1.18}, {"what": "Ar", "through": "the top", "clear_after_fs": 409, "kinetic_energy_far_away_eV": 2.43, "degrees_from_the_normal": 37, "turned_by_degrees": 143, "cost_of_the_rest_of_its_way_when_taken_out_eV": 0.01}], "greatest_kinetic_energy_of_one_of_the_slab's_atoms_eV": {"O": {"in_the_trajectory": 4.56, "from_a_head-on_collision_of_two_free_atoms": 40.84}, "Hf": {"in_the_trajectory": 3.08, "from_a_head-on_collision_of_two_free_atoms": 29.89}, "F": {"in_the_trajectory": 13.94, "from_a_head-on_collision_of_two_free_atoms": 43.68}}, "where_the_energy_is_at_the_end_eV": {"the_motion_of_all_that_left": 4.7, "the_motion_of_all_that_stayed": 9.28, "potential_energy": 16.17, "taken_up_by_friction": 20.65, "lost_in_changes_of_electronic_state": 0.0, "lost_by_the_total's_error": -0.82}, "some_steps": {"columns": ["fs", "the projectile's depth, Å", "its kinetic energy, eV", "its nearest atom, Å", "the slab's kinetic energy, eV", "the potential energy, eV"], "rows": [[0.8, -4.4, 50.01, "F 3.23", 0.0, -0.01], [5.0, -3.75, 49.89, "F 2.73", 0.0, 0.11], [9.2, -3.1, 48.78, "F 2.24", 0.01, 1.19], [13.5, -2.45, 43.43, "F 1.76", 0.4, 6.15], [18.3, -1.81, 32.43, "F 1.57", 4.88, 12.73], [23.7, -1.19, 25.73, "F 1.95", 13.9, 10.33], [30.8, -0.52, 11.75, "F 1.55", 19.63, 18.67], [151.4, 0.81, 0.4, "O 2.57", 13.61, 28.51], [271.1, -1.42, 2.3, "F 2.96", 11.53, 22.12], [325.1, -2.82, 2.47, "F 2.91", 11.4, 20.15], [397.1, -4.8, 2.45, "F 3.35", 9.89, 18.79], [439.1, null, null, null, 9.84, 17.27]]}}, "the_hardest_collision": {"about": "The step with the greatest force on the projectile, before anything had left. Its potential energy counts from the slab at rest and the projectile far away, and is a single point in each method on r²SCAN's structures.", "fs": 30.8, "depth_Å": -0.52, "nearest_atom": "F", "distance_Å": 1.55, "r²SCAN_force_eV_per_Å": 30.1, "the_projectile's_kinetic_energy_eV": 11.75, "potential_energy_eV": {"r²SCAN": 18.67, "r²SCAN+rVV10": 18.39, "PBEsol": 17.54, "RPBE": 19.83, "HSE06": 18.77}, "the_methods'_spread": "2.29 eV, which is 5% of the impact's energy"}, "afterwards": {"about": "The slab was relaxed in r²SCAN to forces of 0.06 eV/Å, which can leave a few tenths of an eV of strain. The lasting energy is that of this slab, and of each atom or group that was taken out, relaxed and at rest, over the untouched slab's and the free projectile's. The other methods' are single points on r²SCAN's structures.", "lasting_energy_eV (negative is downhill)": {"r²SCAN": 6.59, "r²SCAN+rVV10": 6.76, "PBEsol": 6.74, "RPBE": 5.67}, "methods_on_its_sign": "they agree", "starting_places_with_no_like_atom_within_1_Å": "1 F", "net_moment_before_and_after_μB": [0.0, 1.0], "the_furthest_moves_of_over_1_Å": ["F from 0.21 2.77 -1.08 to -0.72 0.39 -0.46", "F from -0.73 0.26 -0.72 to -3.06 0.79 0.34", "F from -2.98 0.86 0.33 to -1.21 2.29 1.47", "F from 2.11 2.40 0.89 to 1.10 0.55 1.32", "F from -0.46 1.90 0.96 to 0.22 2.73 -0.63"]}, "starting_structure": {"about": "36 atoms at and beneath the first contact, relaxed in r²SCAN. All places are in Cartesian Å, with x and y from the aim, and z from the host's top. The line of flight crosses x = y = 0 at z = 3.78.", "cell": [[11.87, 0.0, 0.0], [-4.945, 11.033, 0.0], [0.0, 0.0, 24.8]], "r²SCAN_gap_on_these_k-points_eV": 5.22, "atoms": ["F -1.70 -0.81 1.78", "F 1.16 -0.20 1.19", "F -0.46 1.90 0.96", "F 2.11 2.40 0.89", "F -4.15 -1.27 0.89", "F -0.28 -2.50 0.64", "F -2.98 0.86 0.33", "F 2.62 -2.82 0.33", "Hf -2.03 -1.33 0.00", "Hf 4.23 2.35 0.00", "O 3.40 0.52 -0.09", "O -2.87 -3.16 -0.09", "O -2.21 4.19 -0.09", "Hf 1.31 0.96 -0.29", "Hf -1.79 2.32 -0.48", "Hf 3.82 -1.36 -0.48", "F -0.73 0.26 -0.72", "Hf 0.86 -2.87 -0.98", "Hf 1.52 4.49 -0.98", "Hf -4.74 0.81 -0.98", "F 0.21 2.77 -1.08", "F -0.45 -4.58 -1.09", "O 1.75 -1.01 -1.21", "O -3.86 2.67 -1.21", "O -3.60 -0.93 -1.43", "O 2.67 2.75 -1.43", "O -0.89 -2.08 -1.71", "O -1.79 1.91 -2.42", "O 3.82 -1.77 -2.42", "O 1.02 0.95 -2.73", "O 1.15 -2.78 -3.07", "Hf 2.12 -0.83 -3.35", "Hf -0.91 -2.32 -3.77", "O -2.01 -0.53 -3.78", "Hf -0.72 1.02 -3.97", "O 0.38 -0.76 -4.59"]}, "run_times": ["r²SCAN relaxation in VASP (132 atoms): 1,731 s on 32 vCPUs (AMD EPYC).", "single points of a free atom or molecule in VASP, in several spin states (r²SCAN), 2 runs (1 atoms): 32 to 80 s each on 16 vCPUs (AMD EPYC).", "a leg of a r²SCAN trajectory in VASP, 7 runs (133 atoms): 5,771 to 11,619 s each on 32 vCPUs (AMD EPYC, Intel Xeon).", "r²SCAN relaxation in VASP, after an impact (131 atoms): 5,527 s on 32 vCPUs (Intel Xeon).", "single points in VASP (r²SCAN, r²SCAN+rVV10, PBEsol, RPBE), 3 runs (131 to 133 atoms): 383 to 887 s each on 32 vCPUs (AMD EPYC, Intel Xeon).", "single points of a free atom or molecule in VASP, in several spin states (r²SCAN, r²SCAN+rVV10, PBEsol, RPBE), 2 runs (1 atoms): 54 to 267 s each on 16 vCPUs (AMD EPYC).", "r²SCAN single point in VASP, with Bader's charges by critic2 (132 atoms): 262 s on 32 vCPUs (AMD EPYC).", "single points in VASP (r²SCAN, HSE06), 2 runs (132 to 133 atoms): 2,343 to 3,010 s each on 32 vCPUs (AMD EPYC).", "single points of a free atom or molecule in VASP, in several spin states (r²SCAN, HSE06) (1 atoms): 52 s on 16 vCPUs (AMD EPYC)."]}